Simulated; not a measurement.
{"formula": "Zr5Co2In4", "space_group": "Pbam", "property": "Bader charges", "method": {"name": "r²SCAN, with Bader's analysis of the density", "program": "our DFT code", "known_error": "In our tests on over 100 crystals, our DFT code's and VASP's mean charges of an element differed by 0.01 e in the median, and by about 0.3 e at most, in perchlorates, where our DFT code's match a calculation with all the electrons."}, "notes": ["Sites are numbered by element in the order of the structure's list, and are given only where an element's atoms differ by 0.05 e or more.", "A Bader charge is not an oxidation state: in a salt it's usually smaller, and in an alloy it also counts how the atoms share the space.", "Our own script averages the atoms' charges, and gives any maximum of the density on a bond between two like atoms of a non-metal or metalloid to those atoms.", "Electrons between the atoms, as in an electride, count as an atom's unless the density has a maximum there.", "The remaining notes are on the crystal's structure and ground state.", "r²SCAN can give a metal moments that are too large, or that the real one lacks, and can choose the wrong order."], "structure": {"cell": {"a": 7.537, "b": 17.292, "c": 3.336}, "sites": [["Zr", "2a", 0, 0, 0], ["Zr", "4g", 0.1386, 0.4163, 0], ["Zr", "4g", 0.2362, 0.722, 0], ["Co", "4h", 0.0508, 0.3053, 0.5], ["In", "4h", 0.0577, 0.8481, 0.5], ["In", "4h", 0.1952, 0.5679, 0.5]], "relaxed_in": "r²SCAN", "starting_structure": "a guess, made by putting other elements into another crystal's structure, and relaxing or resizing it with learned potentials"}, "values": {"mean_charges_e": {"Zr": 1.17, "Co": -1.36, "In": -0.79}, "charges_of_unlike_sites_e": {"Zr1": 0.8, "Zr2": 1.15, "Zr3": 1.39, "In1": -0.7, "In2": -0.88}, "mean_basin_volumes_Å3": {"Zr": 16.5, "Co": 18.5, "In": 24.5}}, "ground_state": {"method": "r²SCAN", "program": "our DFT code", "energy_above_hull_meV_per_atom": 0, "magnetic_order": "antiferromagnetic"}, "run_times": {"this_property": ["Our DFT code, r²SCAN single point with Bader charges (22 atoms, 200 k-points, spin-polarised): 2.5 min on 16 vCPUs (AMD EPYC)."]}}